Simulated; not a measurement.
{"formula": "K2Ga2As2O7", "space_group": "P-3m1", "property": "band gap", "method": {"name": "HSE06, without phonons or spin–orbit coupling, but for the values that name the coupling", "program": "dft", "known_error": "In our tests on crystals other than halides to which it gave 4 to 6 eV, HSE06 missed 14 measured band gaps by 0.4 eV on average, nearly always too narrow, and 28 edges of absorption by as much, either way."}, "notes": ["HSE06's band edges were sought on its k-mesh, at points where the ground state's bands lie at or near their edges, and where its own levels pointed to a narrower gap. So a place that symmetry doesn't fix is usually taken from those bands, and is only rough.", "Coordinates of k are in the reciprocal axes of the conventional cell."], "structure": {"cell": {"a": 5.552, "c": 8.404}, "sites": [["K", "2d", "1/3", "2/3", 0.4068], ["Ga", "2c", 0, 0, 0.2099], ["As", "2d", "1/3", "2/3", 0.814], ["O", "1a", 0, 0, 0], ["O", "6i", 0.1765, 0.8235, 0.7011]], "relaxed_in": "r²SCAN", "starting_structure": "a guess, made by putting other elements into another crystal's structure, and relaxing or resizing it with learned potentials"}, "values": {"band_gap_eV": 5.49, "gap_type": "indirect", "valence_top_at": "near k = (0.14, 0.06, 0)", "conduction_bottom_at": "K", "least_direct_gap_eV": 5.6, "least_direct_gap_at": "near k = (0.31, 0.31, 0)", "band_gap_with_spin_orbit_eV": 5.49}, "ground_state": {"method": "r²SCAN", "program": "dft", "energy_above_hull_meV_per_atom": 0, "band_gap_eV": 4.62, "magnetic_order": "none"}, "notes_on_the_results": {"notes": ["Spin–orbit coupling doesn't change the gap in r²SCAN on this structure, and so is taken not to change HSE06's."]}, "run_times": {"this_property": ["HSE06 single point with band energies (13 atoms, 36 k-points, bands at 5 k-points): 25 s on 16 vCPUs (Intel Xeon).", "r²SCAN+SOC single point with band energies (13 atoms, 48 k-points, with a search for the band edges over many further k-points): 9 s on 16 vCPUs (Intel Xeon).", "Together these used 9.1 vCPU-minutes.", "Of these, the runs added for a study of the band edges with spin–orbit coupling (methods run: r²SCAN+SOC) used 2.4 vCPU-minutes.", "A calculation may also rest on runs that weren't added for it."]}}